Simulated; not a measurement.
{"material": "amorphous Mg₄₉Si₄₅Ti₆ oxynitride with 29% N", "family": "silicate, aluminate and oxynitride glasses", "design": {"Al": 0, "Mg": 49, "Sr": 0, "La": 0, "Y": 0, "Sc": 0, "Ta": 0, "Ti": 6, "nitrogen": 29}, "nominal_atomic_percent": {"Mg": 21.13, "Si": 19.41, "Ti": 2.59, "O": 40.38, "N": 16.49}, "method": "One small cell of this glass, which a learned potential quenched from the melt. r²SCAN in the DFT code relaxed the atoms without spin, in a cell whose volume the potential had set, and HSE06 was run on the result. A gap lies between a cell's highest filled and lowest empty levels at Γ, so tail and defect states count. The formation energy is from the elements' crystals and O₂ and N₂ molecules, with no correction. The quench is many orders of magnitude faster than any real melt's, and the glass has no hydrogen or pores, so a deposited film may be denser or lighter. This composition may crystallise, unmix or lose nitrogen when it is really melted.", "check_against_measurements": "None of these values has been checked against measurements.", "atoms_in_the_cell": {"Mg": 16, "N": 12, "O": 32, "Si": 15, "Ti": 2}, "shows_crystalline_order": false, "formation_energy_ev_per_atom": -2.399, "r2scan_gap_ev": 2.235, "hse06_gap_ev": 3.348, "relaxation": {"converged": true, "steps": 18, "energy_change_ev": -0.208, "largest_force_left_ev_per_angstrom": 0.034}, "structure_from_the_learned_potential": {"cubic_cell_side_angstrom": 9.747, "positions_angstrom": {"Mg": [[4.344, 2.029, 4.19], [6.87, 8.598, 9.357], [4.959, 4.885, 7.789], [4.406, 7.961, 4.993], [5.553, 5.202, 4.476], [2.498, 0.313, 6.685], [2.021, 6.167, 8.302], [8.98, 8.197, 3.144], [0.799, 2.832, 3.862], [5.736, 1.204, 7.391], [8.068, 1.122, 0.625], [5.275, 7.468, 2.036], [6.822, 5.22, 0.649], [2.324, 6.807, 2.682], [3.257, 9.444, 0.534], [0.611, 1.418, 8.511]], "N": [[5.013, 8.263, 0.242], [2.387, 1.585, 3.263], [8.595, 4.779, 1.669], [8.878, 2.797, 9.257], [5.928, 8.735, 7.332], [0.351, 9.654, 6.83], [3.494, 4.375, 6.339], [7.812, 9.09, 5.025], [8.497, 7.294, 6.887], [6.402, 1.619, 4.253], [7.657, 4.183, 4.527], [4.417, 2.975, 8.415]], "O": [[6.832, 4.562, 8.488], [4.461, 3.89, 3.501], [6.512, 5.919, 2.727], [7.766, 9.701, 2.357], [3.997, 1.533, 1.105], [9.078, 1.804, 4.954], [2.973, 9.261, 4.989], [0.564, 9.41, 4.061], [2.703, 8.724, 2.422], [7.754, 6.986, 0.303], [0.569, 2.788, 1.839], [5.529, 8.793, 3.533], [1.674, 1.056, 0.436], [3.212, 6.393, 4.501], [1.178, 4.576, 4.618], [2.785, 3.66, 1.432], [8.616, 9.437, 8.972], [8.83, 6.392, 4.042], [0.632, 7.515, 8.815], [3.999, 6.583, 8.064], [9.048, 4.388, 7.015], [5.367, 3.795, 1.012], [0.768, 4.993, 9.706], [6.03, 6.823, 5.53], [4.146, 1.661, 6.157], [3.903, 5.959, 1.853], [0.505, 7.256, 1.962], [7.29, 2.511, 6.773], [3.298, 9.135, 8.18], [1.361, 6.177, 6.44], [6.29, 1.439, 9.52], [1.927, 2.186, 7.29]], "Si": [[2.206, 9.69, 3.631], [4.572, 8.107, 8.376], [2.407, 5.302, 5.442], [7.03, 7.942, 6.219], [7.999, 3.558, 7.955], [2.272, 2.081, 1.584], [3.395, 2.838, 7.08], [4.995, 2.386, 0.111], [9.329, 0.169, 5.351], [9.405, 8.456, 7.855], [6.797, 0.065, 3.724], [7.532, 2.577, 5.05], [7.956, 5.225, 3.204], [4.119, 4.367, 2.001], [9.619, 3.791, 0.731]], "Ti": [[9.492, 6.544, 0.538], [9.328, 5.739, 5.837]]}}, "structure_relaxed_by_dft": {"cubic_cell_side_angstrom": 9.747, "positions_angstrom": {"Mg": [[4.402, 2.013, 4.186], [6.862, 8.538, 9.371], [4.923, 4.889, 7.821], [4.48, 8.081, 5.206], [5.32, 5.449, 4.338], [2.451, 0.324, 6.683], [1.954, 5.986, 8.108], [8.961, 8.219, 3.061], [0.857, 2.899, 3.811], [5.694, 1.261, 7.393], [8.027, 1.132, 0.634], [4.827, 7.738, 2.093], [6.799, 5.261, 0.757], [2.205, 6.553, 2.836], [3.21, 9.46, 0.439], [0.563, 1.401, 8.521]], "N": [[4.979, 8.259, 0.204], [2.411, 1.506, 3.246], [8.665, 4.815, 1.679], [8.859, 2.786, 9.289], [5.842, 8.767, 7.256], [0.357, 9.596, 6.834], [3.336, 4.4, 6.439], [7.818, 9.107, 5.015], [8.411, 7.314, 6.939], [6.503, 1.715, 4.27], [8.053, 4.201, 4.621], [4.41, 2.924, 8.397]], "O": [[6.797, 4.584, 8.551], [4.475, 3.869, 3.539], [6.542, 5.797, 2.789], [7.756, 9.736, 2.356], [3.986, 1.487, 1.083], [9.19, 1.76, 4.975], [2.948, 9.233, 5.028], [0.582, 9.331, 4.033], [2.805, 8.568, 2.478], [7.811, 6.984, 0.362], [0.578, 2.74, 1.824], [5.491, 8.937, 3.606], [1.657, 1.003, 0.422], [3.442, 6.435, 4.618], [1.605, 4.699, 4.083], [2.787, 3.607, 1.438], [8.619, 9.406, 8.988], [8.818, 6.477, 4.037], [0.658, 7.429, 8.742], [3.937, 6.613, 7.975], [9.042, 4.497, 7.164], [5.349, 3.774, 1.033], [0.809, 4.932, 9.687], [6.104, 6.828, 5.493], [4.103, 1.704, 6.127], [3.883, 5.917, 1.948], [0.53, 7.25, 1.937], [7.345, 2.559, 6.8], [3.274, 9.177, 8.165], [1.234, 6.098, 6.195], [6.277, 1.435, 9.518], [1.89, 2.15, 7.327]], "Si": [[2.244, 9.607, 3.627], [4.515, 8.121, 8.344], [2.458, 5.307, 5.33], [7.007, 7.993, 6.201], [7.982, 3.603, 8.019], [2.277, 2.021, 1.572], [3.339, 2.83, 7.095], [4.982, 2.373, 0.114], [9.369, 0.11, 5.337], [9.407, 8.424, 7.875], [6.825, 0.137, 3.74], [7.682, 2.603, 5.092], [8.029, 5.234, 3.24], [4.108, 4.318, 2.035], [9.639, 3.773, 0.743]], "Ti": [[9.525, 6.497, 0.538], [9.12, 5.796, 5.882]]}}, "run_times": ["a learned potential's quench at 7 K/ps in LAMMPS, 4 melts to a run, 4 runs (399 to 401 atoms): 4,492 to 4,605 s each on 4 vCPUs (AMD EPYC).", "a learned potential's quench of 6 small cells in LAMMPS (83 atoms): 228 s on 4 vCPUs (AMD EPYC).", "r²SCAN relaxation, 6 runs (77 to 83 atoms): 37 to 129 s each on 16 vCPUs (Intel Xeon).", "r²SCAN single point, 6 runs (77 to 83 atoms): 8 to 28 s each on 16 vCPUs (Intel Xeon).", "HSE06 single point, 6 runs (77 to 83 atoms): 22 to 36 s each on 16 vCPUs (Intel Xeon)."]}